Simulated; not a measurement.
{"formula": "Cs5Tc2N6", "space_group": "C2/c", "property": "magnetic ground state among collinear orders", "method": {"name": "r²SCAN+rVV10", "program": "dft", "known_error": "On insulators without a U in our tests, it told rightly whether a magnet has a net moment or is an antiferromagnet in 124 of 135, missed measured ordered moments by 0.4 μB on average, and gave an order to 9 of 22 that really have none. Its competing phases and elements may have used any of our builds. Put on one zero, their energies agreed within 0.13 meV per atom in nine of ten, but about one magnetic run in fifty ended in another state."}, "notes": ["The moments are spins alone, and a site's is that within a sphere whose radius is about 0.4 of its atom's shortest bond.", "A label such as N3 counts that element's sites, in the structure's order."], "caution": "Some of these results are doubtful; see the notes after them.", "values": {"magnetic_order": "antiferromagnetic", "kind_of_order_is_decided_in_this_method": true, "net_moment_μB_per_formula_unit": 0.0, "site_moments_μB": {"Tc": [0.16, -0.16], "N3": [0.05, -0.05]}, "list_of_orders": [{"order": "the ground state's order (spins opposed in all of the Tc–Tc pairs at 6.29 Å, half at 6.60 Å and half at 6.80 Å)", "energy_meV_per_magnetic_atom": -1.3}, {"order": "spins opposed in none of the Tc–Tc pairs at 6.29 Å, all at 6.60 Å and 1/3 at 6.80 Å", "energy_meV_per_magnetic_atom": -0.3}, {"order": "spins opposed in none of the Tc–Tc pairs at 6.29 Å, all at 6.60 Å and all at 6.80 Å", "energy_meV_per_magnetic_atom": -0.2}, {"order": "spins opposed in none of the Tc–Tc pairs at 6.29 Å, none at 6.60 Å and 2/3 at 6.80 Å", "energy_meV_per_magnetic_atom": 0.0}, {"order": "parallel spins", "energy_meV_per_magnetic_atom": 0}]}, "structure": {"cell": {"a": 11.698, "b": 7.146, "c": 16.081, "beta": 101.17}, "sites": [["Cs", "4e", 0, 0.0574, 0.25], ["Cs", "8f", 0.0652, 0.2418, 0.9922], ["Cs", "8f", 0.1561, 0.4787, 0.7075], ["Tc", "8f", 0.225, 0.3419, 0.4253], ["N", "8f", 0.0843, 0.3921, 0.3704], ["N", "8f", 0.1702, 0.0792, 0.6313], ["N", "8f", 0.246, 0.0801, 0.4572]], "relaxed_in": "r²SCAN+rVV10", "starting_structure": "a guess, made by putting other elements into another crystal's structure, and relaxing or resizing it with learned potentials"}, "ground_state": {"method": "r²SCAN+rVV10", "program": "dft", "energy_above_hull_meV_per_atom": 12}, "notes_on_the_results": {"notes": ["By their coarse meshes of k-points, the list's energies can be several meV off.", "Spins are parallel out to 2.70 Å, and opposed in all of the Tc–Tc pairs at 6.29 Å and in half at 6.60 Å. The spins form alternating (111) layers, 1.1 to 3.4 Å apart.", "This is the lowest state found from 12 collinear starts. The list's distances and energies, per Tc, are from rougher runs with fewer k-points, on the structure relaxed from parallel spins. With the full k-points, and relaxed only where that promised a gain, this state lies 1.3 meV per Tc below parallel spins. Relaxing this order promised next to no gain, so its structure is the one to which the parallel start relaxed. The list leaves out the state without moments, which lies at +73.", "Where a spin is spread over several atoms, as here, the gap in r²SCAN+rVV10 was typically about half of HSE06's in our tests."]}}